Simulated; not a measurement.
{"material": "I-42m Ag₂BaGeS₄(001) on P2₁/c HfO₂(11-1)", "family": "junctions of semiconductors and insulators", "design": {"substrate": "HfO2", "film": "Ag2BaGeS4", "fit": 1}, "method": "One abrupt interface between two stoichiometric slabs in vacuum, at 0 K, with the film strained to the substrate. Indices are on the axes of each space group's standard setting. Each crystal was relaxed beforehand in r²SCAN+rVV10 in VASP. The learned potential PET-MAD ranked its faces and endings, and with D3 chose the arrangement, and but for magnetic metals and some other magnets set the film's thinning and inner displacements and each slab's far face, which DFT holds as they are. r²SCAN+rVV10 in our DFT code (PAW, 480 eV, dipole correction) relaxed up to 6 Å on each side of the interface, and the same atoms of each slab alone, for up to three pairs of endings. The values are those of the pair with the highest work of separation less the cost of its two cuts, which is the potential's less what the bare slabs gain in DFT. Band edges are those of the unstrained bulk crystals in HSE06, plus any spin–orbit shift from r²SCAN in VASP, lined up by the atoms' potentials in each slab's middle, and followed to the interface along any field there.", "check_against_measurements": {"summary": "The valence offsets were compared with published measurements on 103 pairs, whatever face was measured, and the conduction offsets on 40, many of them derived from measured gaps. They were 0.91 and 0.93 eV off (root mean square). Half of the valence offsets were within 0.38 eV, but 19 missed by over 1 eV, and the worst by 3.9 eV. Sorted afterwards, those with a face that is said to be made neutral by a partly filled plane, or with a warning of a field, did no better than predicting no change, and those with a gap of over 6 eV were about 1.2 eV off. The work and the dipole are unchecked. About a fifth of the library was added after this comparison: most of its magnets, ordered alloys and semimetals, every crystal of over 24 atoms, and those with Pr, Nd or a noble gas.", "properties": {"valence offset": {"bar": "missed, with a mean error in a change of 0.92 eV, against a bar of 0.35 and 1.76 for predicting no change", "least_change_taken_as_resolved": "0.95 eV"}, "conduction offset": {"bar": "missed, with a mean error in a change of 0.70 eV, against a bar of 0.35 and 1.42 for predicting no change", "least_change_taken_as_resolved": "0.95 eV"}}}, "known_limit": "Our DFT code often warns that a k-mesh, which is shifted off Γ, lacks the crystal's symmetry. For 107 bulk crystals with that warning, the HSE06 gaps were within 0.1 eV of VASP's. Its effect on the slabs is untested.", "warnings": ["Nothing tests how far the two crystals would react in time, or whether this interface could be grown. Other faces, endings or oxygen contents can give very different values."], "caution": "Some of these results are doubtful; see the notes after them.", "substrate": {"formula": "HfO2", "space_group": "P2_1/c", "lattice_lengths_A": [5.093, 5.17, 5.267], "face": "(11-1)", "cells_in_the_ending": 1, "outer_planes_before_relaxing": "O, O₂ at 0.5 Å, Hf₂O at 1.0 Å, Hf₂O at 1.4 Å", "on_the_relaxed_bare_face": "each element's outermost atom lies at a depth of 0.0 Å for O and 0.9 Å for Hf", "hse06_gap_eV": 5.67, "r2scan_rvv10_gap_without_spin_orbit_coupling_eV": 4.57, "spin_orbit_coupling_included": true, "bare_ionisation_energy_eV": 7.94, "bare_electron_affinity_eV": 2.28}, "film": {"formula": "Ag2BaGeS4", "space_group": "I-42m", "lattice_lengths_A": [6.813, 6.813, 8.001], "face": "(001)", "cells_in_the_ending": 1, "outer_planes_before_relaxing": "Ag, S₂ at 0.7 Å, BaGe at 2.0 Å (the cut goes through a plane of Ag₂, and leaves it partly filled, with Ag)", "on_the_relaxed_bare_face": "each element's outermost atom lies at a depth of 0.0 Å for S, 0.0 Å for Ag, 1.2 Å for Ge and 1.6 Å for Ba", "note": "The lattice lengths are the unstrained crystal's, and the bare levels the strained film's.", "hse06_gap_eV": 1.63, "r2scan_rvv10_gap_without_spin_orbit_coupling_eV": 0.98, "spin_orbit_coupling_included": true, "bare_ionisation_energy_eV": 5.53, "bare_electron_affinity_eV": 3.9}, "fit": "2 cells of Ag₂BaGeS₄(001) on 2 of HfO₂(11-1), with [100] along [101], in 87.2 Å² and 240 atoms; the film is strained by −1.3% and −4.8% in the plane and +5.0% along its normal", "values": {"valence_offset_eV": 2.6, "conduction_offset_eV": -1.44, "work_of_separation_J_per_m2": 0.55, "shortest_distance_across_A": 2.34, "interface_dipole_eV": 0.18, "alignment": "straddling (type I), with the lower conduction edge in Ag₂BaGeS₄ and the higher valence edge in Ag₂BaGeS₄"}, "standard_errors": {}, "definitions": {"valence_offset_eV": "The film's valence edge less the substrate's.", "conduction_offset_eV": "The film's conduction edge less the substrate's.", "work_of_separation_J_per_m2": "The energy to part the interface into two relaxed slabs, with the film still strained.", "shortest_distance_across_A": "The shortest distance between an atom of the substrate and one of the film.", "interface_dipole_eV": "How far joining raises the film's levels against the substrate's, from where a common vacuum level puts them."}, "search": ["the learned potential PET-MAD, with D3's dispersion, relaxed 32 placings, and has a work of separation of 0.54 J/m² for this one", "HfO₂ ends, before relaxing and in one cell of its face, in O, O₂ at 0.5 Å, Hf₂O at 1.0 Å, Hf₂O at 1.4 Å", "Ag₂BaGeS₄ ends, before relaxing and in one cell of its face, in Ag, S₂ at 0.7 Å, BaGe at 2.0 Å (the cut goes through a plane of Ag₂, and leaves it partly filled, with Ag)"], "other_endings": [], "bonding": "shortest distance across 2.34 Å (Ag–O, the film's atom first); contacts within 1.17 times their covalent radii and 0.7 Å of both atoms' shortest: Ag–O 1.1 per nm² at 2.34 Å, Ba–O 1.1 per nm² at 2.55 Å, S–Hf 3.4 per nm² at 2.78–3.01 Å", "structure": {"cell_A": [[6.701, 0.0, 0.0], [-0.268, 13.012, 0.0], [0.0, 0.0, 57.6]], "symbols": "O O O Hf O Hf Hf O Hf O O O O O O Hf O Hf Hf O Hf O O O O O O Hf O Hf Hf O Hf O O O O O O Hf O Hf Hf O Hf O O O O O O Hf O Hf Hf O Hf O O O O O O Hf O Hf Hf O Hf O O O O O O Hf O Hf Hf O Hf O O O O O O Hf O Hf Hf O Hf O O O O O O Hf O Hf Hf O Hf O O O O O O Hf O Hf Hf O Hf O O O O O O Hf O Hf Hf O Hf O O O O O O Hf O Hf Hf O Hf O O O Ag S S Ba Ge S S Ag Ag S S Ba Ge S S Ag Ag S S Ba Ge S S Ag Ag S S Ba Ge S S Ag Ag S S Ba Ge S S Ag Ag S S Ba Ge S S Ag Ag S S Ba Ge S S Ag Ag S S Ba Ge S S Ag Ag S S Ba Ge S S Ag Ag S S Ba Ge S S Ag Ag S S Ba Ge S S Ag Ag S S Ba Ge S S Ag", "substrate_atoms": 144, "positions_from_the_learned_potential_A": [[4.36, 2.14, 6.96], [1.39, 1.3, 7.4], [6.09, 4.48, 7.5], [6.1, 2.25, 7.85], [5.95, 0.16, 7.91], [4.46, 5.87, 8.13], [1.16, 5.16, 8.41], [3.08, 4.29, 8.07], [2.99, 2.24, 8.39], [3.2, 0.11, 8.91], [1.01, 3.19, 9.12], [4.91, 2.4, 9.45], [4.22, 6.13, 10.09], [1.46, 5.44, 10.47], [2.74, 2.02, 10.69], [6.17, 6.36, 11.01], [5.99, 4.32, 11.17], [1.23, 3.39, 11.25], [4.69, 2.76, 11.44], [6.63, 1.84, 11.55], [2.94, 6.34, 11.72], [3.19, 4.17, 12.02], [4.45, 0.74, 12.23], [4.88, 6.46, 12.6], [1.02, 3.81, 13.27], [4.93, 3.02, 13.64], [2.71, 6.12, 13.84], [2.96, 3.93, 14.15], [2.76, 1.91, 14.29], [4.7, 1.02, 14.41], [1.47, 0.35, 14.59], [-0.08, 5.97, 14.71], [6.43, 3.94, 14.85], [-0.03, 1.76, 15.16], [4.45, 4.85, 15.36], [1.66, 4.06, 15.73], [4.5, 1.42, 16.4], [1.71, 0.63, 16.77], [6.19, 3.72, 16.98], [6.44, 1.54, 17.29], [2.76, 6.02, 17.43], [4.7, 5.13, 17.55], [1.47, 4.46, 17.72], [3.4, 3.57, 17.84], [3.21, 1.55, 17.98], [-0.03, 5.87, 18.29], [1.23, 2.46, 18.5], [5.15, 1.66, 18.87], [4.5, 5.53, 19.54], [1.69, 4.75, 19.91], [2.97, 1.31, 20.12], [6.44, 5.65, 20.41], [6.23, 3.64, 20.59], [1.47, 2.72, 20.67], [4.93, 2.09, 20.87], [0.16, 1.17, 20.97], [3.19, 5.63, 21.12], [3.41, 3.46, 21.43], [4.71, 0.04, 21.68], [5.13, 5.86, 22.01], [1.24, 3.07, 22.67], [5.1, 2.31, 23.01], [2.94, 5.34, 23.22], [3.15, 3.22, 23.69], [3.04, 1.18, 23.96], [4.96, 0.3, 23.72], [4.94, 6.12, 23.95], [0.2, 5.28, 24.12], [-0.01, 3.19, 24.21], [0.02, 1.03, 24.54], [4.74, 4.2, 24.72], [1.74, 3.29, 25.17], [0.87, 8.64, 6.96], [4.61, 7.81, 7.4], [2.6, 10.99, 7.5], [2.61, 8.76, 7.85], [2.46, 6.66, 7.91], [0.97, 12.38, 8.13], [4.37, 11.67, 8.41], [6.29, 10.79, 8.07], [6.2, 8.75, 8.39], [6.42, 6.61, 8.91], [4.22, 9.7, 9.12], [1.43, 8.91, 9.45], [0.74, 12.64, 10.09], [4.67, 11.94, 10.47], [5.95, 8.53, 10.69], [2.68, 12.87, 11.01], [2.51, 10.83, 11.17], [4.45, 9.9, 11.25], [1.2, 9.27, 11.44], [3.14, 8.35, 11.55], [6.16, 12.84, 11.72], [6.41, 10.67, 12.02], [0.97, 7.25, 12.23], [1.39, 12.96, 12.6], [4.24, 10.32, 13.27], [1.45, 9.53, 13.64], [5.93, 12.62, 13.84], [6.17, 10.44, 14.15], [5.98, 8.41, 14.29], [1.21, 7.53, 14.41], [4.68, 6.86, 14.59], [3.14, 12.47, 14.71], [2.94, 10.45, 14.85], [3.19, 8.26, 15.16], [0.97, 11.36, 15.36], [4.88, 10.57, 15.73], [1.02, 7.92, 16.4], [4.93, 7.13, 16.77], [2.71, 10.23, 16.98], [2.96, 8.04, 17.29], [5.98, 12.52, 17.43], [1.21, 11.63, 17.55], [4.68, 10.96, 17.72], [-0.08, 10.08, 17.84], [6.43, 8.05, 17.98], [3.19, 12.37, 18.29], [4.45, 8.96, 18.5], [1.66, 8.17, 18.87], [1.02, 12.03, 19.54], [4.92, 11.25, 19.93], [6.2, 7.82, 20.12], [2.94, 12.15, 20.44], [2.76, 10.13, 20.6], [4.69, 9.23, 20.7], [1.47, 8.57, 20.88], [3.39, 7.66, 20.95], [6.45, 12.15, 21.14], [-0.03, 9.96, 21.43], [1.22, 6.56, 21.7], [1.68, 12.33, 22.08], [4.5, 9.56, 22.71], [1.72, 8.8, 23.05], [6.2, 11.88, 23.24], [6.48, 9.72, 23.6], [6.33, 7.7, 24.04], [1.54, 6.81, 23.81], [1.41, 12.63, 24.11], [3.42, 11.8, 24.29], [3.32, 9.7, 24.37], [3.44, 7.5, 24.49], [1.26, 10.61, 24.81], [5.22, 9.99, 25.14], [6.05, 7.53, 50.62], [4.77, 5.55, 50.64], [0.63, 9.51, 50.64], [2.7, 7.53, 49.13], [5.98, 10.78, 49.44], [4.73, 9.57, 48.05], [0.67, 5.49, 48.05], [2.63, 10.78, 47.22], [6.05, 7.53, 47.33], [1.38, 8.77, 46.34], [4.02, 6.29, 46.34], [5.98, 10.78, 45.1], [2.7, 7.53, 45.09], [1.44, 6.27, 43.8], [3.96, 8.78, 43.8], [6.06, 7.53, 43.01], [2.64, 10.78, 42.99], [4.81, 5.53, 42.15], [0.59, 9.54, 42.15], [2.7, 7.53, 40.9], [5.98, 10.78, 40.89], [4.72, 9.52, 39.6], [0.68, 5.53, 39.6], [2.64, 10.78, 38.81], [6.05, 7.52, 38.79], [1.39, 8.78, 37.95], [4.0, 6.28, 37.96], [5.98, 10.78, 36.7], [2.7, 7.53, 36.69], [1.44, 6.27, 35.4], [3.96, 8.78, 35.4], [6.06, 7.53, 34.61], [2.64, 10.78, 34.6], [4.81, 5.53, 33.76], [0.59, 9.54, 33.76], [2.7, 7.53, 32.51], [5.98, 10.78, 32.49], [4.65, 9.54, 31.27], [0.66, 5.58, 31.23], [2.6, 10.78, 30.48], [5.87, 7.52, 30.42], [1.24, 8.72, 29.62], [3.95, 6.33, 29.3], [6.48, 10.31, 27.27], [2.47, 7.58, 28.19], [1.32, 6.35, 26.76], [3.61, 9.05, 27.03], [3.02, 11.27, 27.58], [6.18, 1.02, 50.62], [4.63, 12.06, 50.64], [0.76, 3.0, 50.64], [2.83, 1.02, 49.13], [6.12, 4.28, 49.44], [4.86, 3.06, 48.05], [0.53, 11.99, 48.05], [2.77, 4.28, 47.22], [6.18, 1.02, 47.33], [1.51, 2.27, 46.34], [3.88, 12.79, 46.34], [6.12, 4.27, 45.1], [2.83, 1.02, 45.09], [1.31, 12.77, 43.8], [4.09, 2.27, 43.8], [6.19, 1.02, 43.01], [2.77, 4.27, 42.99], [4.68, 12.03, 42.15], [0.72, 3.03, 42.15], [2.83, 1.02, 40.9], [6.12, 4.28, 40.89], [4.86, 3.01, 39.6], [0.54, 12.03, 39.6], [2.77, 4.28, 38.81], [6.19, 1.02, 38.79], [1.53, 2.27, 37.95], [3.87, 12.79, 37.96], [6.12, 4.27, 36.7], [2.83, 1.02, 36.69], [1.31, 12.77, 35.4], [4.09, 2.27, 35.4], [6.19, 1.02, 34.61], [2.77, 4.27, 34.6], [4.68, 12.03, 33.76], [0.72, 3.03, 33.76], [2.83, 1.02, 32.51], [6.12, 4.28, 32.49], [4.88, 3.02, 31.18], [0.57, 12.05, 31.26], [2.82, 4.36, 30.25], [6.25, 1.0, 30.33], [1.63, 2.27, 29.58], [3.97, 12.76, 29.44], [6.24, 4.34, 28.51], [3.0, 1.15, 28.22], [1.36, 12.99, 26.91], [4.37, 2.4, 27.07], [2.86, 4.37, 26.92]], "relaxed_positions_A": [[4.36, 2.14, 6.96], [1.39, 1.3, 7.4], [6.09, 4.48, 7.5], [6.1, 2.25, 7.85], [5.95, 0.16, 7.91], [4.46, 5.87, 8.13], [1.16, 5.16, 8.41], [3.08, 4.29, 8.07], [2.99, 2.24, 8.39], [3.2, 0.11, 8.91], [1.01, 3.19, 9.12], [4.91, 2.4, 9.45], [4.22, 6.13, 10.09], [1.46, 5.44, 10.47], [2.74, 2.02, 10.69], [6.17, 6.36, 11.01], [5.99, 4.32, 11.17], [1.23, 3.39, 11.25], [4.69, 2.76, 11.44], [6.63, 1.84, 11.55], [2.94, 6.34, 11.72], [3.19, 4.17, 12.02], [4.45, 0.74, 12.23], [4.88, 6.46, 12.6], [1.02, 3.81, 13.27], [4.93, 3.02, 13.64], [2.71, 6.12, 13.84], [2.96, 3.93, 14.15], [2.76, 1.91, 14.29], [4.7, 1.02, 14.41], [1.47, 0.35, 14.59], [-0.08, 5.97, 14.71], [6.43, 3.94, 14.85], [-0.03, 1.76, 15.16], [4.45, 4.85, 15.36], [1.66, 4.06, 15.73], [4.5, 1.42, 16.4], [1.71, 0.63, 16.77], [6.19, 3.72, 16.98], [6.44, 1.54, 17.29], [2.76, 6.02, 17.43], [4.7, 5.13, 17.55], [1.47, 4.46, 17.72], [3.4, 3.57, 17.84], [3.21, 1.55, 17.98], [-0.03, 5.87, 18.29], [1.23, 2.46, 18.5], [5.15, 1.66, 18.87], [4.5, 5.53, 19.54], [1.7, 4.75, 19.91], [2.97, 1.31, 20.12], [6.44, 5.66, 20.42], [6.23, 3.64, 20.55], [1.47, 2.72, 20.67], [4.93, 2.1, 20.87], [0.17, 1.17, 20.98], [3.19, 5.64, 21.12], [3.41, 3.47, 21.42], [4.72, 0.05, 21.66], [5.14, 5.84, 22.0], [1.24, 3.13, 22.65], [5.12, 2.34, 23.0], [2.95, 5.36, 23.22], [3.16, 3.24, 23.68], [3.04, 1.2, 23.88], [4.97, 0.32, 23.7], [4.95, 6.14, 23.94], [0.2, 5.3, 24.12], [-0.0, 3.22, 24.2], [0.04, 1.04, 24.53], [4.74, 4.22, 24.72], [1.75, 3.29, 25.14], [0.87, 8.64, 6.96], [4.61, 7.81, 7.4], [2.6, 10.99, 7.5], [2.61, 8.76, 7.85], [2.46, 6.66, 7.91], [0.97, 12.38, 8.13], [4.37, 11.67, 8.41], [6.29, 10.79, 8.07], [6.2, 8.75, 8.39], [6.42, 6.61, 8.91], [4.22, 9.7, 9.12], [1.43, 8.91, 9.45], [0.74, 12.64, 10.09], [4.67, 11.94, 10.47], [5.95, 8.53, 10.69], [2.68, 12.87, 11.01], [2.51, 10.83, 11.17], [4.45, 9.9, 11.25], [1.2, 9.27, 11.44], [3.14, 8.35, 11.55], [6.16, 12.84, 11.72], [6.41, 10.67, 12.02], [0.97, 7.25, 12.23], [1.39, 12.96, 12.6], [4.24, 10.32, 13.27], [1.45, 9.53, 13.64], [5.93, 12.62, 13.84], [6.17, 10.44, 14.15], [5.98, 8.41, 14.29], [1.21, 7.53, 14.41], [4.68, 6.86, 14.59], [3.14, 12.47, 14.71], [2.94, 10.45, 14.85], [3.19, 8.26, 15.16], [0.97, 11.36, 15.36], [4.88, 10.57, 15.73], [1.02, 7.92, 16.4], [4.93, 7.13, 16.77], [2.71, 10.23, 16.98], [2.96, 8.04, 17.29], [5.98, 12.52, 17.43], [1.21, 11.63, 17.55], [4.68, 10.96, 17.72], [-0.08, 10.08, 17.84], [6.43, 8.05, 17.98], [3.19, 12.37, 18.29], [4.45, 8.96, 18.5], [1.66, 8.17, 18.87], [1.02, 12.03, 19.54], [4.93, 11.25, 19.93], [6.19, 7.82, 20.13], [2.95, 12.15, 20.44], [2.76, 10.13, 20.57], [4.69, 9.24, 20.71], [1.47, 8.58, 20.88], [3.4, 7.67, 20.97], [6.45, 12.15, 21.13], [-0.03, 9.97, 21.43], [1.23, 6.56, 21.68], [1.69, 12.31, 22.07], [4.49, 9.61, 22.71], [1.72, 8.82, 23.04], [6.2, 11.9, 23.23], [6.48, 9.75, 23.63], [6.32, 7.72, 24.01], [1.55, 6.82, 23.8], [1.43, 12.65, 24.09], [3.44, 11.84, 24.31], [3.32, 9.73, 24.36], [3.44, 7.52, 24.45], [1.29, 10.64, 24.77], [5.22, 10.02, 25.16], [6.0, 7.54, 50.63], [4.72, 5.56, 50.65], [0.59, 9.52, 50.65], [2.65, 7.54, 49.14], [5.94, 10.79, 49.45], [4.69, 9.58, 48.06], [0.63, 5.5, 48.06], [2.59, 10.8, 47.23], [6.01, 7.54, 47.34], [1.34, 8.79, 46.35], [3.98, 6.3, 46.35], [5.94, 10.79, 45.11], [2.65, 7.54, 45.1], [1.4, 6.28, 43.81], [3.92, 8.79, 43.81], [6.01, 7.54, 43.02], [2.59, 10.79, 43.0], [4.77, 5.54, 42.16], [0.54, 9.55, 42.16], [2.65, 7.54, 40.91], [5.94, 10.79, 40.9], [4.68, 9.53, 39.61], [0.63, 5.54, 39.61], [2.59, 10.79, 38.82], [6.01, 7.53, 38.8], [1.35, 8.79, 37.96], [3.96, 6.29, 37.97], [5.94, 10.79, 36.71], [2.65, 7.54, 36.7], [1.4, 6.28, 35.41], [3.92, 8.79, 35.41], [6.01, 7.54, 34.62], [2.59, 10.79, 34.61], [4.77, 5.54, 33.77], [0.54, 9.55, 33.77], [2.65, 7.54, 32.52], [5.94, 10.79, 32.5], [4.62, 9.56, 31.25], [0.63, 5.57, 31.23], [2.56, 10.8, 30.48], [5.87, 7.51, 30.51], [1.15, 8.79, 29.53], [3.86, 6.39, 29.4], [6.17, 10.57, 27.46], [2.4, 7.57, 28.19], [1.3, 6.3, 26.75], [3.62, 8.95, 27.02], [2.77, 11.1, 27.56], [6.14, 1.03, 50.63], [4.59, 12.07, 50.65], [0.72, 3.01, 50.65], [2.79, 1.04, 49.14], [6.07, 4.29, 49.45], [4.82, 3.07, 48.06], [0.49, 12.0, 48.06], [2.72, 4.29, 47.23], [6.14, 1.03, 47.34], [1.47, 2.28, 46.35], [3.84, 12.8, 46.35], [6.07, 4.28, 45.11], [2.79, 1.03, 45.1], [1.26, 12.78, 43.81], [4.05, 2.28, 43.81], [6.15, 1.03, 43.02], [2.73, 4.28, 43.0], [4.63, 12.04, 42.16], [0.68, 3.04, 42.16], [2.79, 1.03, 40.91], [6.07, 4.29, 40.9], [4.82, 3.02, 39.61], [0.5, 12.04, 39.61], [2.73, 4.29, 38.82], [6.14, 1.03, 38.8], [1.48, 2.28, 37.96], [3.83, 12.8, 37.97], [6.07, 4.28, 36.71], [2.79, 1.03, 36.7], [1.26, 12.78, 35.41], [4.05, 2.28, 35.41], [6.15, 1.03, 34.62], [2.73, 4.28, 34.61], [4.63, 12.04, 33.77], [0.68, 3.04, 33.77], [2.79, 1.03, 32.52], [6.07, 4.29, 32.5], [4.84, 3.03, 31.18], [0.52, 12.06, 31.24], [2.77, 4.33, 30.15], [6.16, 1.02, 30.37], [1.63, 2.21, 29.58], [3.99, 12.69, 29.33], [6.19, 4.36, 28.52], [3.0, 1.13, 28.19], [1.36, 12.99, 26.89], [4.36, 2.41, 27.06], [2.84, 4.35, 26.93]], "largest_force_eV_per_A": 0.053}, "notes_on_the_results": {"warnings": ["The slab of Ag₂BaGeS₄ carries a field, by which its levels are put 0.15 eV higher at the interface than in its middle. The values are less sure for that.", "Ag₂BaGeS₄'s bare levels, and so the dipole, are those of its partly filled plane, and may be far from a real surface's. So may the line-up, where the crystals hardly bond.", "The joined cell has rearranged, moving an atom of Ag in Ag₂BaGeS₄ by 1.4 Å, and another search could end elsewhere."]}, "run_times": ["structure search with the learned potential PET-MAD and D3 (240 atoms): 555 s on 16 vCPUs (AMD EPYC).", "r²SCAN+rVV10 potentials and edges of a bulk crystal in our DFT code, 2 runs (8 to 12 atoms): 5 to 13 s each on 16 vCPUs (AMD EPYC).", "HSE06 band edges of a bulk crystal in our DFT code, 2 runs (8 to 12 atoms): 9 to 12 s each on 16 vCPUs (AMD EPYC).", "r²SCAN+rVV10 relaxation of a slab in our DFT code, 4 runs (96 to 240 atoms): 467 to 3,680 s each on 16 vCPUs (Intel Xeon).", "r²SCAN+rVV10 single point of a slab in our DFT code, 3 runs (96 to 240 atoms): 119 to 805 s each on 16 vCPUs (Intel Xeon)."]}